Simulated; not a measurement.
{"series": "added HF (1 for each (1×1) cell), on bare (001) faces of the class: oxide", "what_changes": "the material, and with it the slab's cell and thickness", "about": "These values are gathered from the members' own records, and the series may have further members that aren't given here. A pair of members is compared in the methods that have both. The methods disagree on it if two put it in opposite orders, each by more than any stated margin, and it's otherwise too close to tell if one is within that margin. Signs are counted likewise. A percentage is null where the mean size is within the margin. Agreement between methods doesn't show that they're right.", "quantities": [{"quantity": "the mean energy of HF(g) → HF(surface, split or whole), in eV", "methods_and_checks": [{"for": ["a rearranged form of bare anatase TiO₂(001), at 7.0 per nm²"], "about": "r²SCAN+rVV10, on the lowest structures that a search on learned potentials and DFT's relaxations found. A mean or a change counts from the starting surface. RPBE, rev-vdW-DF2 and HSE06 are single points on the r²SCAN+rVV10 structures and lattice, and of those only rev-vdW-DF2 has dispersion. The cell keeps the untreated lattice, so a modified layer can be strained. Energies have no zero-point, thermal or spin–orbit terms, and none is a barrier. These values haven't been checked against measurements. The starting surface is a rearranged form, which a search with nothing added found below the surface as it was first made."}, {"for": ["bare monoclinic WO₃(001), at 1.8 per nm²"], "about": "r²SCAN+rVV10, on the lowest structures that a search on learned potentials and DFT's relaxations found. A mean or a change counts from the starting surface. RPBE, rev-vdW-DF2 and HSE06 are single points on the r²SCAN+rVV10 structures and lattice, and of those only rev-vdW-DF2 has dispersion. The cell keeps the untreated lattice, so a modified layer can be strained. Energies have no zero-point, thermal or spin–orbit terms, and none is a barrier. These values haven't been checked against measurements."}], "members": [{"member": "a rearranged form of bare anatase TiO₂(001), at 7.0 per nm²", "note": "Back bonds broken in the cell: 7. Added atoms that lie beneath a neighbour, other than H on N, O or a halogen: 0. Atoms other than H, N, O, S and halogens that lie over 1.2 Å from the starting places that they best match: 2 Ti (up to 2.6 Å). Still whole: 0 of the 9 HF. New bonds among the surface's own atoms: 6 Ti–O. Formed, and still on the surface: 4 H₂O (3 bonded to an atom of the surface).", "r²SCAN+rVV10": -1.64, "RPBE": -0.87, "rev-vdW-DF2": -1.39, "HSE06": -1.31}, {"member": "bare monoclinic WO₃(001), at 1.8 per nm²", "note": "The added atoms lie on the surface, and break none of its back bonds. Still whole: 0 of the 2 HF. Formed, and still on the surface: 1 H₂O (1 bonded to an atom of the surface).", "r²SCAN+rVV10": -1.08, "RPBE": -0.2, "rev-vdW-DF2": -0.87, "HSE06": -0.62}], "agreement": {"margin": 0.03, "all methods": {"on_each_member's_sign": {"agree": 2, "disagree": 0}, "on_each_pair's_order": {"agree": 1, "disagree": 0}}, "RPBE against r²SCAN+rVV10": {"on_each_member's_sign": {"agree": 2, "disagree": 0}, "on_each_pair's_order": {"agree": 1, "disagree": 0}, "mean_difference": 0.825, "mean_absolute_difference_as_percent_of_the_mean_size": 60.7, "mean_absolute_difference_in_changes_between_members_as_percent_of_their_mean_size": 19.6}, "rev-vdW-DF2 against r²SCAN+rVV10": {"on_each_member's_sign": {"agree": 2, "disagree": 0}, "on_each_pair's_order": {"agree": 1, "disagree": 0}, "mean_difference": 0.23, "mean_absolute_difference_as_percent_of_the_mean_size": 16.9, "mean_absolute_difference_in_changes_between_members_as_percent_of_their_mean_size": 7.1}, "HSE06 against r²SCAN+rVV10": {"on_each_member's_sign": {"agree": 2, "disagree": 0}, "on_each_pair's_order": {"agree": 1, "disagree": 0}, "mean_difference": 0.395, "mean_absolute_difference_as_percent_of_the_mean_size": 29.0, "mean_absolute_difference_in_changes_between_members_as_percent_of_their_mean_size": 23.2}}}, {"quantity": "the rise of the vacuum level over the slab's inside, in eV", "methods_and_checks": [{"for": ["a rearranged form of bare anatase TiO₂(001), at 7.0 per nm²"], "about": "r²SCAN+rVV10, on the lowest structures that a search on learned potentials and DFT's relaxations found. A mean or a change counts from the starting surface. RPBE, rev-vdW-DF2 and HSE06 are single points on the r²SCAN+rVV10 structures and lattice, and of those only rev-vdW-DF2 has dispersion. The cell keeps the untreated lattice, so a modified layer can be strained. Energies have no zero-point, thermal or spin–orbit terms, and none is a barrier. These values haven't been checked against measurements. The starting surface is a rearranged form, which a search with nothing added found below the surface as it was first made. A rebuilt layer's shift of levels depends on the structure that its search ended in, which all the methods share. In 76 such layers a second search moved it by a mean 22% (0.24 eV) in r²SCAN+rVV10, and by up to 2 eV, with a change of sign. It moved 78 plain overlayers' shifts by a mean 4%, and seven of those by 0.05 to 0.5 eV."}, {"for": ["bare monoclinic WO₃(001), at 1.8 per nm²"], "about": "r²SCAN+rVV10, on the lowest structures that a search on learned potentials and DFT's relaxations found. A mean or a change counts from the starting surface. RPBE, rev-vdW-DF2 and HSE06 are single points on the r²SCAN+rVV10 structures and lattice, and of those only rev-vdW-DF2 has dispersion. The cell keeps the untreated lattice, so a modified layer can be strained. Energies have no zero-point, thermal or spin–orbit terms, and none is a barrier. These values haven't been checked against measurements."}], "members": [{"member": "a rearranged form of bare anatase TiO₂(001), at 7.0 per nm²", "r²SCAN+rVV10": 0.03, "RPBE": 0.05, "rev-vdW-DF2": 0.01, "HSE06": 0.07}, {"member": "bare monoclinic WO₃(001), at 1.8 per nm²", "r²SCAN+rVV10": 0.1, "RPBE": 0.1, "rev-vdW-DF2": 0.09, "HSE06": 0.12}], "agreement": {"margin": 0.03, "all methods": {"on_each_member's_sign": {"agree": 1, "disagree": 0, "too_close_to_tell": 1}, "on_each_pair's_order": {"agree": 1, "disagree": 0}}, "RPBE against r²SCAN+rVV10": {"on_each_member's_sign": {"agree": 1, "disagree": 0, "too_close_to_tell": 1}, "on_each_pair's_order": {"agree": 1, "disagree": 0}, "mean_difference": 0.01, "mean_absolute_difference_as_percent_of_the_mean_size": 15.4, "mean_absolute_difference_in_changes_between_members_as_percent_of_their_mean_size": 28.6}, "rev-vdW-DF2 against r²SCAN+rVV10": {"on_each_member's_sign": {"agree": 1, "disagree": 0, "too_close_to_tell": 1}, "on_each_pair's_order": {"agree": 1, "disagree": 0}, "mean_difference": -0.015, "mean_absolute_difference_as_percent_of_the_mean_size": 23.1, "mean_absolute_difference_in_changes_between_members_as_percent_of_their_mean_size": 14.3}, "HSE06 against r²SCAN+rVV10": {"on_each_member's_sign": {"agree": 1, "disagree": 0, "too_close_to_tell": 1}, "on_each_pair's_order": {"agree": 1, "disagree": 0}, "mean_difference": 0.03, "mean_absolute_difference_as_percent_of_the_mean_size": 46.2, "mean_absolute_difference_in_changes_between_members_as_percent_of_their_mean_size": 28.6}}}]}